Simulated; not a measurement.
{"property": "local vibrational modes of a defect", "host": "wurtzite ZnO", "formula": "ZnO", "defect": "N on a site of O paired with N on a site of O", "symbol": "N_O–N_O", "charge": "+2", "space_group_of_the_host": "P6_3mc", "series": ["Local modes of N on a site of O paired with another defect, in wurtzite ZnO", "Local modes of N_O–N_O in wurtzite ZnO, by charge", "Local modes of N_O–N_O(+2) across hosts"], "method": "Every value is calculated by DFT, and not measured, in the plane-wave PAW program VASP 6.6.1, and is in the meta-GGA r²SCAN unless it's under another method's name. The cell has 72 sites, on the lattice of r²SCAN in our DFT code, with one mean-value k-point, a cutoff of 500 eV and the PAW files N_GW_new, O_GW_new and Zn_GW. Its charge has a uniform background, and its forces no correction for that. Each run began with a rough one in PBEsol, from neutral atoms, whose mismatch in charge can set off a BRMIX warning there. The form and spin that it starts from were the lowest at this charge in HSE06, in a search of many sites, shapes and spins in our DFT code, on an earlier build, in which this charge is stable for some Fermi levels. That leaves out states whose carrier spreads into the host's bands. Such a search misses a lower form in about 4% of cases. r²SCAN relaxed that start, and moved each light atom (N#2 and N#1) by ±0.02 Å along three axes. The other force constants began as the perfect supercell's in r²SCAN, with guessed springs for new bonds. Those that a local mode needs were then calculated, by further moves along it, until at least 95% of it lay along calculated moves. That analysis is by our own code. To compare methods, the screened hybrid HSE06 and the GGAs PBEsol and RPBE were each set to relax the defect in that cell, and to move it there along the highest of those modes, up to three (only the highest of a degenerate set), allowing for a small change in their shape. All keep that one lattice. Each method's own would change its values. There is no dispersion term, spin–orbit coupling, temperature or zero-point expansion of the lattice.", "lab_check": "For modes of heavier atoms, r²SCAN passed a check against 45 measured lines in semiconductors, with none in an oxide. It found no mode for one. Its harmonic values of the rest were 2.0% off on average and 9% at worst, and its changes between defects in one host were 8% off, with the right sign in 269 of the 270 that were over 3%. HSE06 was about 2% off, and PBEsol and RPBE 3 to 4% too low. Over both H and heavier atoms, 45 isotope shifts were 4.6% off. Most of the measured lines were read in abstracts, reviews and tables, and no mode in a gap of the host's bands was among them.", "known_error": "In 95 defects in oxides, nitrides and other crystals with wide gaps, a cell of about twice this size changed local modes by 0.5% on average and 2.6% at most, but for one that relaxed otherwise. A 2×2×2 k-mesh changed those of about 120 defects by 0.2% on average and 3% at most. Harder PAW files at 950 eV changed 115 defects' modes by 0.5% on average and 7% at most. Moving every atom changed three defects' by at most 0.2%. A mode near a band's edge can count as local in one cell and not in another, and one can be missed if it's weakly localised, above all in a gap, or if it lies mostly on a displaced neighbour. Under 1,000 cm⁻¹ HSE06's values, which come from its forces, are now and then rough. ", "definitions": "A local mode here lies outside the perfect crystal's phonon bands (over 1% above their top, or in a gap and 2.5% clear of them), and has at least 30% of its kinetic energy on the light atoms and their neighbours. The defect's other atoms may have modes of their own, which are given apart, and only where they were calculated and lie over 2% above the bands. The point group is that of the atoms within about 3 Å of the defect, to 0.05 Å. Modes that it makes degenerate are given as one, at their mean, since the cell's shape and its k-points can split them, and can lower the point group too. Wavenumbers are harmonic unless they're called anharmonic, and are for each element's commonest isotope. Whether a mode shows in infrared absorption or Raman scattering isn't calculated. A light atom's force constants and own wavenumbers are with every other atom held, along its three principal axes, and aren't lines of a spectrum. Its quartiles are those of the wavenumbers among which its kinetic energy along that axis is shared once all atoms move. Inside the host's bands these are rough, since they rest mostly on the perfect crystal's force constants, and are no sharp lines. A small v is a vacancy.", "notes": ["In the search r²SCAN preferred a somewhat different structure, so in r²SCAN this one may be metastable.", "As r²SCAN relaxed it, a distance about the light atoms changed by 0.34 Å, so this may not be the searched form."], "structure_in_r²SCAN": {"shape": "One N lies 0.63 Å from a 4-fold site of O, with 1 N at 1.11 Å, 3 Zn at 2.28 to 2.91 Å and 3 O at 2.77 to 2.89 Å. One N lies 0.49 Å from a 4-fold site of O, with 1 N at 1.11 Å, 4 Zn at 2.27 to 2.94 Å and 1 O at 2.87 Å. A 4-fold site of O is empty, 2.81 Å from the N and 3.55 Å from the N. Those two atoms are 1.11 Å apart. Of the host's other atoms, these have drawn together: Zn–Zn from 3.21 to 2.58 Å and Zn–Zn from 3.21 to 2.57 Å.", "point_group": "C1", "atoms_Å": {"N#1": "0.000 0.000 0.000", "N#2": "0.805 0.396 -0.659", "Zn#3": "0.499 0.326 -2.906", "Zn#4": "-1.646 1.479 0.539", "Zn#5": "0.436 -2.078 0.879", "Zn#6": "2.517 1.473 0.459"}, "largest_force_left_eV/Å": 0.003}, "electrons_in_r²SCAN": {"net_spin_μB": 0, "least_gap_within_one_spin_at_the_k_point_eV": 1.71, "energies_of_other_net_spins_above_it_unrelaxed_eV": {"2 μB": 1.95}}, "top_of_the_host's_phonon_bands_in_r²SCAN": "584 cm⁻¹, from the force constants of a perfect cell of 140 sites. Those lack the long-range field of the longest longitudinal optical waves, which may lie higher, or in a gap. Without that field a gap among the optical bands can also close, and a mode in it then isn't listed.", "local_modes": [{"r²SCAN_wavenumber_cm⁻¹": 2245, "degeneracy": 1, "lies": "285% above the host's phonon bands", "motion": "It mainly stretches N#1–N#2.", "shares_of_its_kinetic_energy": {"N#2": 0.5, "N#1": 0.5}, "moves_for_a_longest_of_1": {"N#1": "-0.72 -0.35 0.58", "N#2": "0.72 0.35 -0.60"}, "changes_of_bonds_with_those_moves": {"N#1–N#2": 1.99, "N#2–Zn#3": -0.48, "N#2–Zn#6": -0.41, "N#1–Zn#4": -0.43, "N#1–Zn#5": -0.4}, "direction_of_N#2's_move": "53° from the c axis", "isotopes_in_r²SCAN": [{"change": "¹⁵N in place of ¹⁴N at N#2 and N#1", "wavenumber_cm⁻¹": 2169, "shift_cm⁻¹": -75.9}], "by_method_cm⁻¹": {"r²SCAN": 2245, "HSE06": 2422, "PBEsol": 2155, "RPBE": 2167, "r²SCAN with harder PAW files at 950 eV": 2215}, "methods'_range_as_%_of_their_mean": 11.9}], "light_atoms_in_r²SCAN": [{"atom": "N#2", "neighbours_Å": {"N#1": 1.113, "Zn#3": 2.269, "Zn#6": 2.311}, "principal_axes": [{"axis": "-0.72 -0.35 0.60", "force_constant_eV/Å²": 131.8, "own_wavenumber_cm⁻¹": 1600, "quartiles_cm⁻¹": [200, 2240, 2240]}, {"axis": "-0.63 -0.04 -0.78", "force_constant_eV/Å²": 2.68, "own_wavenumber_cm⁻¹": 228, "quartiles_cm⁻¹": [200, 230, 250]}, {"axis": "-0.30 0.93 0.19", "force_constant_eV/Å²": 1.06, "own_wavenumber_cm⁻¹": 144, "quartiles_cm⁻¹": [120, 150, 160]}]}, {"atom": "N#1", "neighbours_Å": {"N#2": 1.113, "Zn#4": 2.278, "Zn#5": 2.297}, "principal_axes": [{"axis": "-0.73 -0.35 0.59", "force_constant_eV/Å²": 129.7, "own_wavenumber_cm⁻¹": 1587, "quartiles_cm⁻¹": [200, 410, 2240]}, {"axis": "-0.54 0.82 -0.18", "force_constant_eV/Å²": 3.03, "own_wavenumber_cm⁻¹": 242, "quartiles_cm⁻¹": [230, 240, 250]}, {"axis": "0.42 0.45 0.79", "force_constant_eV/Å²": 2.43, "own_wavenumber_cm⁻¹": 217, "quartiles_cm⁻¹": [210, 210, 220]}]}], "bonds_by_method_Å": {"N#1–N#2": {"r²SCAN": 1.113, "HSE06": 1.1, "PBEsol": 1.126, "RPBE": 1.126, "r²SCAN with harder PAW files at 950 eV": 1.109}}, "host_crystal": {"primitive_cell_Å": ["3.2354 0.0000 0.0000", "-1.6177 2.8020 0.0000", "0.0000 0.0000 5.2115"], "supercell_matrices": {"72 sites": [[-1, -3, -1], [1, 3, -1], [3, 0, -1]]}}, "run_times": ["r²SCAN relaxation, force constants and local modes, in VASP, in the small cell (72 atoms): 4,762 s on 16 vCPUs (AMD EPYC).", "HSE06 relaxation and displacements, in VASP, in the small cell (72 atoms): 3,299 s on 32 vCPUs (AMD EPYC).", "PBEsol relaxation and displacements, in VASP, in the small cell (72 atoms): 489 s on 16 vCPUs (Intel Xeon).", "RPBE relaxation and displacements, in VASP, in the small cell (72 atoms): 471 s on 16 vCPUs (AMD EPYC).", "r²SCAN relaxation and displacements, in VASP, in the small cell, with harder PAW files at 950 eV (72 atoms): 2,785 s on 16 vCPUs (Intel Xeon).", "r²SCAN single point at another spin, in VASP, in the small cell (72 atoms): 200 s on 16 vCPUs (AMD EPYC)."]}